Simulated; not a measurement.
{"formula": "SrAl2As2", "space_group": "P6_3/mmc", "property": "band gap", "method": {"name": "HSE06, without phonons or spin–orbit coupling, but for the values that name the coupling", "program": "dft", "known_error": "In our tests on 27 semiconductors to which it gave under 1 eV, HSE06 missed the measured gap by 0.2 eV on average."}, "caution": "The crystal's structure or ground state is in some doubt; see the notes after the results.", "structure": {"cell": {"a": 4.036, "c": 17.564}, "sites": [["Sr", "2a", 0, 0, 0], ["Al", "4f", "1/3", "2/3", 0.1766], ["As", "4f", "1/3", "2/3", 0.6192]], "relaxed_in": "r²SCAN", "starting_structure": "a guess, made by putting other elements into another crystal's structure, and relaxing or resizing it with learned potentials"}, "values": {"band_gap_eV": 0.67, "gap_type": "indirect", "valence_top_at": "Γ", "conduction_bottom_at": "M", "least_direct_gap_eV": 1.36, "least_direct_gap_at": "Γ", "band_gap_with_spin_orbit_eV": 0.67}, "ground_state": {"method": "r²SCAN", "program": "dft", "energy_above_hull_meV_per_atom": 48, "band_gap_eV": 0.45, "magnetic_order": "none"}, "notes_on_the_results": {"notes": ["Spin–orbit coupling doesn't change the gap in r²SCAN on this structure, and so is taken not to change HSE06's.", "The remaining notes are on the crystal's structure and ground state.", "Another structure of this formula, one built by analogy with a form of SrGa₂As₂, in space group P2/m, lies 7 meV per atom below the crystal."]}, "run_times": {"this_property": ["HSE06 single point with band energies (10 atoms, 98 k-points, bands at 2 k-points): 27 s on 16 vCPUs (AMD EPYC).", "r²SCAN+SOC single point with band energies (10 atoms, 98 k-points, with a search for the band edges over many further k-points): 8 s on 16 vCPUs (AMD EPYC).", "Together these used 9.3 vCPU-minutes.", "Of these, the runs added for a study of the band edges with spin–orbit coupling (methods run: r²SCAN+SOC) used 2.1 vCPU-minutes.", "A calculation may also rest on runs that weren't added for it."]}}